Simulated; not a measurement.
{"material": "R-3c Ni₃C(10-14) on Fm-3m Rb₂PtCl₆(100)", "family": "metals on semiconductors and insulators", "design": {"substrate": "Rb2PtCl6", "film": "Ni3C", "fit": 1}, "method": "One abrupt interface between two stoichiometric slabs in vacuum, at 0 K, with the film strained to the substrate. Indices are on the axes of each space group's standard setting. Each crystal was relaxed beforehand in r²SCAN+rVV10 in VASP. The learned potential PET-MAD ranked its faces and endings, and with D3 chose the arrangement, and but for magnetic metals and some other magnets set the film's thinning and inner displacements and each slab's far face, which DFT holds as they are. r²SCAN+rVV10 in our DFT code (PAW, 480 eV, dipole correction) relaxed up to 6 Å on each side of the interface, and the same atoms of each slab alone, for up to three pairs of endings. The values are those of the pair with the highest work of separation less the cost of its two cuts, which is the potential's less what the bare slabs gain in DFT. Band edges are those of the unstrained bulk crystals in HSE06, plus any spin–orbit shift from r²SCAN in VASP, lined up by the atoms' potentials in each slab's middle, and followed to the interface along any field there.", "check_against_measurements": {"summary": "The barriers were compared with published measurements on 249 pairs, whatever face was measured and with a pair's two barriers related by its measured gap, and were 0.45 eV off for electrons and 0.53 for holes (root mean square), with the largest misses on wide gaps. Their differences between two substrates under one metal beat predicting none, though for electrons only narrowly without the gaps of over 5 eV, but those between two metals on one substrate didn't: they were 0.44 eV off against 0.38, though 70% of those measured at 0.2 eV or more had the right sign. The works were compared with those of 62 pairs, mostly from liquid drops on ceramics or glass and then raised by 28% (the median by which the solid metals' calculated surface energies exceed their liquids' measured surface tensions), and were 0.76 J/m² too high on average, most of all on nitrides, SiC and diamond, and their differences were worse than predicting none (1.04 against 0.54 J/m²). The dipole is unchecked. Where two metals' barriers were calculated to differ by 0.65 eV or more, the measured difference was typically a third of that, so a ranking of metals is the calculation's, and may not hold in real contacts. The 25 electron barriers that were calculated at 0.6 eV or less, with 1.5 eV or more for holes, were 0.5 eV too low on average. About a fifth of the library was added after this comparison: most of its magnets, ordered alloys and semimetals, every crystal of over 24 atoms, and those with Pr, Nd or a noble gas. Eleven electron barriers with those metals, seven of them Cr's, were then 0.77 eV off, or 0.43 without Cr on BN, which was 2.2 eV too low. Three more were stopped unfinished.", "properties": {"electron barrier": {"bar": "missed, with an error in a change of substrate of 0.63 eV, against a bar of 0.40 and 1.31 for predicting no change", "least_change_taken_as_resolved": "0.65 eV"}, "hole barrier": {"bar": "missed, with an error in a change of substrate of 0.80 eV, against a bar of 0.40 and 1.71 for predicting no change", "least_change_taken_as_resolved": "0.8 eV"}}, "failed": {"a barrier's change between two metals on one substrate": "an error of 0.44 eV, against a bar of 0.40 and 0.38 for predicting no change", "work of separation": "an error in a change of 1.04 J/m², against a bar of 0.45 and 0.54 for predicting no change"}}, "known_limit": "Against measurements of liquid metals on crystals with a gap, this method's works of separation did worse than predicting no change. They are those of ideal, clean faces, and can be many times the measured ones, above all on diamond, SiC and nitrides. Our DFT code often warns that a k-mesh, which is shifted off Γ, lacks the crystal's symmetry. For 107 bulk crystals with that warning, the HSE06 gaps were within 0.1 eV of VASP's. Its effect on the slabs is untested.", "warnings": ["Nothing tests how far the two crystals would react in time, or whether this interface could be grown. Other faces, endings or oxygen contents can give very different values."], "caution": "Some of these results are doubtful; see the notes after them.", "substrate": {"formula": "Rb2PtCl6", "space_group": "Fm-3m", "lattice_lengths_A": [9.836, 9.836, 9.836], "face": "(100)", "cells_in_the_ending": 1, "outer_planes_before_relaxing": "RbCl, PtCl₄ at 2.5 Å (the cut goes through a plane of Rb₂Cl₂, and leaves it partly filled, with RbCl)", "on_the_relaxed_bare_face": "each element's outermost atom lies at a depth of 0.0 Å for Cl, 0.3 Å for Rb and 2.3 Å for Pt", "hse06_gap_eV": 3.02, "r2scan_rvv10_gap_without_spin_orbit_coupling_eV": 2.03, "spin_orbit_coupling_included": true, "bare_ionisation_energy_eV": 6.34, "bare_electron_affinity_eV": 3.33}, "film": {"formula": "Ni3C", "space_group": "R-3c", "lattice_lengths_A": [4.548, 4.548, 12.779], "face": "(10-14)", "cells_in_the_ending": 1, "outer_planes_before_relaxing": "Ni₂, Ni₂C₂ at 0.8 Å, Ni₂ at 1.6 Å, Ni₂ at 2.5 Å", "on_the_relaxed_bare_face": "each element's outermost atom lies at a depth of 0.0 Å for Ni and 0.4 Å for C", "note": "The lattice lengths are the unstrained crystal's, and the bare levels the strained film's.", "bare_work_function_eV": 4.88}, "fit": "3 cells of Ni₃C(10-14) on 2 of Rb₂PtCl₆(100), with [20-2-1] along [011], in 96.7 Å² and 192 atoms; the film is strained by +2.9% and +1.9% in the plane and −2.2% along its normal", "values": {"electron_barrier_eV": 0.94, "hole_barrier_eV": 2.08, "work_of_separation_J_per_m2": 0.42, "shortest_distance_across_A": 2.26, "interface_dipole_eV": 0.61}, "standard_errors": {}, "definitions": {"electron_barrier_eV": "The substrate's conduction edge less the Fermi level.", "hole_barrier_eV": "The Fermi level less the substrate's valence edge.", "work_of_separation_J_per_m2": "The energy to part the interface into two relaxed slabs, with the film still strained.", "shortest_distance_across_A": "The shortest distance between an atom of the substrate and one of the film.", "interface_dipole_eV": "How far joining raises the film's levels against the substrate's, from where a common vacuum level puts them."}, "search": ["the learned potential PET-MAD, with D3's dispersion, relaxed 30 placings of 3 pairs of endings, and has a work of separation of 0.48 J/m² for this one", "Rb₂PtCl₆ ends, before relaxing and in one cell of its face, in RbCl, PtCl₄ at 2.5 Å (the cut goes through a plane of Rb₂Cl₂, and leaves it partly filled, with RbCl)", "Ni₃C ends, before relaxing and in one cell of its face, in Ni₂, Ni₂C₂ at 0.8 Å, Ni₂ at 1.6 Å, Ni₂ at 2.5 Å"], "other_endings": ["in the same DFT with Ni₃C ending in Ni₂, Ni₂ at 0.9 Å, Ni₂C₂ at 1.7 Å, Ni₂ at 2.5 Å, which ranks 0.10 J/m² behind: electron barrier 0.80 eV, hole barrier 2.21 eV, dipole +0.18 eV and work of separation 0.54 J/m², with a bare work function of 4.31 eV for Ni₃C and Ni–Cl nearest across (its joined cell's furthest atom, of Rb, moved 0.80 Å)", "in the same DFT with Ni₃C ending in Ni₂C₂, Ni₂ at 0.8 Å, Ni₂ at 1.7 Å, Ni₂C₂ at 2.5 Å, which ranks 0.33 J/m² behind: electron barrier 1.06 eV, hole barrier 1.96 eV, dipole +1.06 eV and work of separation 0.30 J/m², with a bare work function of 5.45 eV for Ni₃C and Ni–Cl nearest across (its joined cell's furthest atom, of Rb, moved 0.60 Å)"], "bonding": "shortest distance across 2.26 Å (Ni–Cl, the film's atom first); contacts within 1.17 times their covalent radii and 0.7 Å of both atoms' shortest: Ni–Cl 4.1 per nm² at 2.26–2.62 Å, Ni–Rb 5.2 per nm² at 3.09–3.77 Å", "structure": {"cell_A": [[6.955, 0.0, 0.0], [0.0, 13.91, 0.0], [0.0, 0.0, 46.08]], "symbols": "Rb Cl Pt Cl Cl Cl Cl Cl Rb Rb Cl Pt Cl Cl Cl Cl Cl Rb Rb Cl Pt Cl Cl Cl Cl Cl Rb Rb Cl Pt Cl Cl Cl Cl Cl Rb Rb Cl Pt Cl Cl Cl Cl Cl Rb Rb Cl Pt Cl Cl Cl Cl Cl Rb Rb Cl Pt Cl Cl Cl Cl Cl Rb Rb Cl Pt Cl Cl Cl Cl Cl Rb Ni Ni Ni Ni C C Ni Ni Ni Ni Ni Ni C C Ni Ni Ni Ni Ni Ni C C Ni Ni Ni Ni Ni Ni C C Ni Ni Ni Ni Ni Ni C C Ni Ni Ni Ni Ni Ni C C Ni Ni Ni Ni Ni Ni C C Ni Ni Ni Ni Ni Ni C C Ni Ni Ni Ni Ni Ni C C Ni Ni Ni Ni Ni Ni C C Ni Ni Ni Ni Ni Ni C C Ni Ni Ni Ni Ni Ni C C Ni Ni Ni Ni Ni Ni C C Ni Ni Ni Ni Ni Ni C C Ni Ni Ni Ni Ni Ni C C Ni Ni", "substrate_atoms": 72, "positions_from_the_learned_potential_A": [[3.47, 13.91, 7.22], [3.47, 3.47, 6.9], [3.48, 3.47, 9.26], [1.81, 5.11, 9.29], [5.14, 1.83, 9.28], [1.82, 1.82, 9.29], [5.14, 5.12, 9.28], [3.48, 3.47, 11.59], [0.0, 3.47, 11.74], [3.48, 13.9, 11.8], [6.95, 13.91, 11.92], [0.0, 0.0, 14.25], [5.31, 1.65, 14.25], [1.65, 5.31, 14.25], [5.31, 5.31, 14.25], [1.65, 1.65, 14.25], [0.0, 0.0, 16.59], [3.48, 0.0, 16.71], [0.0, 3.48, 16.71], [3.48, 3.48, 16.84], [3.48, 3.48, 19.17], [1.83, 5.13, 19.17], [5.13, 1.83, 19.17], [1.83, 1.83, 19.17], [5.13, 5.13, 19.17], [3.47, 3.49, 21.51], [0.04, 3.49, 21.54], [3.49, 0.0, 21.56], [0.06, 13.86, 21.73], [0.01, 0.04, 24.05], [5.34, 1.72, 23.91], [1.72, 5.38, 24.21], [5.29, 5.15, 24.12], [1.78, 1.55, 24.02], [6.76, 6.53, 26.87], [0.12, 3.34, 25.92], [3.47, 6.95, 7.22], [3.47, 10.43, 6.9], [3.48, 10.43, 9.26], [1.81, 12.07, 9.29], [5.14, 8.79, 9.28], [1.82, 8.78, 9.29], [5.14, 12.08, 9.28], [3.48, 10.43, 11.59], [0.0, 10.43, 11.74], [3.48, 6.95, 11.8], [6.95, 6.95, 11.92], [0.0, 6.95, 14.25], [5.31, 8.6, 14.25], [1.65, 12.26, 14.25], [5.31, 12.26, 14.25], [1.65, 8.6, 14.25], [0.0, 6.95, 16.59], [3.48, 6.95, 16.71], [0.0, 10.43, 16.71], [3.48, 10.43, 16.84], [3.48, 10.43, 19.17], [1.83, 12.08, 19.17], [5.13, 8.78, 19.17], [1.83, 8.78, 19.17], [5.13, 12.08, 19.17], [3.47, 10.41, 21.52], [6.95, 10.44, 21.6], [3.46, 6.96, 21.69], [6.92, 7.06, 22.01], [6.87, 6.86, 24.32], [5.05, 8.33, 24.45], [1.57, 12.21, 24.17], [5.17, 12.42, 24.02], [1.47, 8.6, 24.52], [6.8, 0.17, 26.46], [6.52, 10.56, 26.03], [0.59, 5.38, 39.17], [4.06, 6.81, 39.18], [5.1, 4.5, 38.61], [1.62, 7.7, 38.61], [3.37, 8.4, 38.74], [6.84, 8.43, 38.74], [6.15, 6.89, 37.97], [2.67, 5.3, 37.97], [3.65, 7.71, 36.98], [0.18, 4.48, 36.98], [1.23, 6.83, 36.27], [4.71, 5.37, 36.26], [6.45, 6.09, 36.29], [2.97, 6.1, 36.29], [2.25, 4.55, 35.51], [5.72, 7.64, 35.51], [6.77, 5.34, 34.62], [3.29, 6.86, 34.62], [4.33, 4.53, 33.85], [0.85, 7.65, 33.85], [2.59, 8.41, 33.85], [6.07, 8.41, 33.85], [5.35, 6.85, 33.1], [1.88, 5.33, 33.08], [2.94, 7.63, 32.2], [6.41, 4.55, 32.2], [0.47, 6.83, 31.42], [3.94, 5.36, 31.45], [5.68, 6.09, 31.43], [2.2, 6.1, 31.4], [1.5, 4.52, 30.68], [5.0, 7.68, 30.7], [5.95, 5.27, 29.77], [2.57, 6.88, 29.72], [3.53, 4.48, 29.09], [0.12, 7.73, 29.03], [1.77, 3.8, 28.94], [5.25, 3.73, 28.97], [4.7, 6.84, 28.38], [1.09, 5.38, 28.42], [0.59, 10.02, 39.17], [4.06, 11.45, 39.18], [5.1, 9.14, 38.61], [1.62, 12.33, 38.61], [3.37, 13.04, 38.74], [6.84, 13.07, 38.74], [6.15, 11.53, 37.97], [2.67, 9.94, 37.97], [3.65, 12.35, 36.98], [0.18, 9.12, 36.98], [1.23, 11.46, 36.27], [4.71, 10.0, 36.26], [6.45, 10.72, 36.29], [2.97, 10.74, 36.29], [2.25, 9.19, 35.51], [5.72, 12.27, 35.51], [6.77, 9.97, 34.62], [3.29, 11.5, 34.62], [4.33, 9.17, 33.85], [0.85, 12.29, 33.85], [2.59, 13.05, 33.85], [6.07, 13.05, 33.85], [5.35, 11.48, 33.13], [1.87, 9.98, 33.13], [2.91, 12.29, 32.2], [6.4, 9.17, 32.2], [0.47, 11.46, 31.48], [3.94, 10.0, 31.47], [5.68, 10.74, 31.45], [2.19, 10.71, 31.45], [1.53, 9.09, 30.77], [4.99, 12.35, 30.79], [6.01, 9.93, 29.77], [2.52, 11.55, 29.81], [3.58, 9.15, 29.12], [0.06, 12.31, 29.17], [1.86, 8.44, 29.01], [5.28, 8.42, 29.0], [4.56, 11.45, 28.6], [1.19, 10.05, 28.61], [0.59, 0.74, 39.17], [4.06, 2.18, 39.18], [5.1, 13.77, 38.61], [1.62, 3.06, 38.61], [3.37, 3.76, 38.74], [6.84, 3.8, 38.74], [6.15, 2.26, 37.97], [2.67, 0.66, 37.97], [3.65, 3.08, 36.98], [0.18, 13.75, 36.98], [1.23, 2.19, 36.27], [4.71, 0.73, 36.26], [6.45, 1.45, 36.29], [2.97, 1.47, 36.29], [2.25, 13.83, 35.51], [5.72, 3.0, 35.51], [6.77, 0.7, 34.62], [3.29, 2.22, 34.62], [4.33, 13.81, 33.85], [0.85, 3.02, 33.85], [2.59, 3.78, 33.85], [6.07, 3.78, 33.85], [5.34, 2.21, 33.11], [1.88, 0.7, 33.09], [2.9, 3.03, 32.18], [6.41, 13.84, 32.21], [0.45, 2.21, 31.47], [3.93, 0.75, 31.45], [5.67, 1.47, 31.44], [2.18, 1.48, 31.42], [1.49, 13.82, 30.68], [4.98, 3.06, 30.74], [5.99, 0.66, 29.77], [2.4, 2.2, 29.69], [3.55, 13.77, 29.12], [0.04, 3.05, 29.14], [1.82, 13.04, 28.99], [5.27, 13.02, 29.04], [4.54, 2.15, 28.54], [1.06, 0.6, 28.29]], "relaxed_positions_A": [[3.47, 13.91, 7.22], [3.47, 3.47, 6.9], [3.48, 3.47, 9.26], [1.81, 5.11, 9.29], [5.14, 1.83, 9.28], [1.82, 1.82, 9.29], [5.14, 5.12, 9.28], [3.48, 3.47, 11.59], [0.0, 3.47, 11.74], [3.48, 13.9, 11.8], [6.95, 13.91, 11.92], [0.0, 0.0, 14.25], [5.31, 1.65, 14.25], [1.65, 5.31, 14.25], [5.31, 5.31, 14.25], [1.65, 1.65, 14.25], [0.0, 0.0, 16.59], [3.48, 0.0, 16.71], [0.0, 3.48, 16.71], [3.48, 3.48, 16.84], [3.48, 3.48, 19.17], [1.83, 5.13, 19.17], [5.13, 1.83, 19.17], [1.83, 1.83, 19.17], [5.13, 5.13, 19.17], [3.47, 3.49, 21.5], [0.03, 3.51, 21.56], [3.48, -0.01, 21.57], [0.07, 13.85, 21.66], [0.02, 0.02, 24.01], [5.34, 1.68, 23.87], [1.67, 5.33, 24.2], [5.26, 5.16, 24.05], [1.75, 1.58, 23.99], [6.68, 6.48, 26.83], [0.01, 3.32, 25.93], [3.47, 6.95, 7.22], [3.47, 10.43, 6.9], [3.48, 10.43, 9.26], [1.81, 12.07, 9.29], [5.14, 8.79, 9.28], [1.82, 8.78, 9.29], [5.14, 12.08, 9.28], [3.48, 10.43, 11.59], [0.0, 10.43, 11.74], [3.48, 6.95, 11.8], [6.95, 6.95, 11.92], [0.0, 6.95, 14.25], [5.31, 8.6, 14.25], [1.65, 12.26, 14.25], [5.31, 12.26, 14.25], [1.65, 8.6, 14.25], [0.0, 6.95, 16.59], [3.48, 6.95, 16.71], [0.0, 10.43, 16.71], [3.48, 10.43, 16.84], [3.48, 10.43, 19.17], [1.83, 12.08, 19.17], [5.13, 8.78, 19.17], [1.83, 8.78, 19.17], [5.13, 12.08, 19.17], [3.47, 10.41, 21.51], [6.95, 10.42, 21.64], [3.44, 6.96, 21.73], [6.94, 7.06, 21.93], [6.86, 6.84, 24.29], [5.08, 8.36, 24.39], [1.61, 12.23, 24.12], [5.22, 12.38, 23.97], [1.49, 8.54, 24.51], [6.86, 0.12, 26.42], [6.58, 10.55, 26.02], [0.6, 5.39, 39.18], [4.07, 6.82, 39.18], [5.11, 4.51, 38.62], [1.63, 7.7, 38.62], [3.38, 8.41, 38.75], [6.85, 8.44, 38.75], [6.16, 6.9, 37.97], [2.68, 5.31, 37.97], [3.66, 7.72, 36.98], [0.19, 4.49, 36.98], [1.24, 6.83, 36.27], [4.72, 5.37, 36.27], [6.46, 6.09, 36.3], [2.98, 6.11, 36.3], [2.26, 4.56, 35.52], [5.74, 7.64, 35.52], [6.79, 5.34, 34.63], [3.3, 6.87, 34.63], [4.34, 4.54, 33.86], [0.86, 7.66, 33.86], [2.6, 8.42, 33.86], [6.08, 8.42, 33.86], [5.36, 6.85, 33.11], [1.89, 5.34, 33.08], [2.95, 7.63, 32.21], [6.42, 4.56, 32.21], [0.47, 6.84, 31.43], [3.94, 5.36, 31.45], [5.68, 6.1, 31.43], [2.21, 6.11, 31.4], [1.51, 4.53, 30.68], [5.01, 7.69, 30.7], [5.94, 5.27, 29.78], [2.58, 6.88, 29.72], [3.52, 4.48, 29.09], [0.13, 7.73, 29.09], [1.75, 3.82, 28.93], [5.23, 3.73, 28.97], [4.77, 6.84, 28.35], [1.07, 5.4, 28.41], [0.6, 10.02, 39.18], [4.07, 11.46, 39.18], [5.11, 9.14, 38.62], [1.63, 12.34, 38.62], [3.38, 13.04, 38.75], [6.85, 13.08, 38.75], [6.16, 11.54, 37.97], [2.68, 9.94, 37.97], [3.66, 12.36, 36.98], [0.19, 9.12, 36.98], [1.24, 11.47, 36.27], [4.72, 10.01, 36.27], [6.46, 10.73, 36.3], [2.98, 10.75, 36.3], [2.26, 9.2, 35.52], [5.74, 12.28, 35.52], [6.79, 9.98, 34.63], [3.3, 11.5, 34.63], [4.34, 9.18, 33.86], [0.86, 12.3, 33.86], [2.6, 13.06, 33.86], [6.08, 13.06, 33.86], [5.36, 11.48, 33.13], [1.88, 9.99, 33.13], [2.92, 12.3, 32.2], [6.41, 9.18, 32.2], [0.47, 11.48, 31.47], [3.95, 10.01, 31.45], [5.68, 10.74, 31.45], [2.19, 10.72, 31.46], [1.57, 9.08, 30.78], [5.02, 12.37, 30.8], [5.99, 9.94, 29.78], [2.49, 11.56, 29.81], [3.59, 9.13, 29.11], [0.06, 12.32, 29.15], [1.87, 8.43, 28.99], [5.3, 8.42, 28.98], [4.54, 11.45, 28.62], [1.19, 10.04, 28.64], [0.6, 0.75, 39.18], [4.07, 2.18, 39.18], [5.11, 13.78, 38.62], [1.63, 3.07, 38.62], [3.38, 3.77, 38.75], [6.85, 3.8, 38.75], [6.16, 2.27, 37.97], [2.68, 0.67, 37.97], [3.66, 3.08, 36.98], [0.19, 13.76, 36.98], [1.24, 2.2, 36.27], [4.72, 0.74, 36.27], [6.46, 1.46, 36.3], [2.98, 1.47, 36.3], [2.26, 13.83, 35.52], [5.74, 3.01, 35.52], [6.79, 0.71, 34.63], [3.3, 2.23, 34.63], [4.34, 13.81, 33.86], [0.86, 3.02, 33.86], [2.6, 3.78, 33.86], [6.08, 3.78, 33.86], [5.35, 2.22, 33.12], [1.89, 0.71, 33.09], [2.91, 3.04, 32.18], [6.42, 13.85, 32.22], [0.44, 2.23, 31.46], [3.92, 0.75, 31.43], [5.66, 1.47, 31.44], [2.18, 1.49, 31.42], [1.5, 13.83, 30.68], [4.99, 3.08, 30.76], [5.98, 0.65, 29.78], [2.38, 2.22, 29.7], [3.54, 13.77, 29.12], [0.03, 3.06, 29.14], [1.8, 13.05, 28.98], [5.26, 13.02, 29.02], [4.53, 2.15, 28.57], [1.07, 0.61, 28.29]], "largest_force_eV_per_A": 0.034}, "notes_on_the_results": {"warnings": ["Rb₂PtCl₆'s bare levels, and so the dipole, are those of its partly filled plane, and may be far from a real surface's. So may the line-up, where the crystals hardly bond."]}, "run_times": ["structure search with the learned potential PET-MAD and D3 (192 atoms): 504 s on 16 vCPUs (AMD EPYC).", "r²SCAN+rVV10 potentials and edges of a bulk crystal in our DFT code (9 atoms): 17 s on 16 vCPUs (Intel Xeon).", "HSE06 band edges of a bulk crystal in our DFT code (9 atoms): 9 s on 16 vCPUs (AMD EPYC).", "r²SCAN+rVV10 relaxation of a slab in our DFT code, 7 runs (72 to 192 atoms): 157 to 1,200 s each on 16 vCPUs (AMD EPYC, Intel Xeon).", "r²SCAN+rVV10 single point of a slab in our DFT code, 7 runs (72 to 192 atoms): 64 to 918 s each on 16 vCPUs (AMD EPYC, Intel Xeon)."]}